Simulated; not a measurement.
{"series": "Adsorption of single atoms on Si(110), with one H on each top Si atom", "what_changes": "the element", "about": "These values are gathered from the members' own records, and the series may have further members that aren't given here. A pair of members is compared in the methods that have both. The methods disagree on it if two put it in opposite orders, each by more than any stated margin, and it's otherwise too close to tell if one is within that margin. Signs are counted likewise. A percentage is null where the mean size is within the margin. Agreement between methods doesn't show that they're right.", "quantities": [{"quantity": "adsorption energy, in eV", "methods_and_checks": ["Plane-wave PAW DFT, with one adsorbate in a periodic slab's cell. A learned potential proposed the poses, r²SCAN+rVV10 relaxed the best, and the other functionals took its lowest structure, which they relaxed again on metals and left as it was elsewhere, so another form may be lower in them. Each value is for the lowest structure found in which the adsorbate stays whole, counted from the clean slab and the free adsorbate, and is negative for binding. A member that reacted in every start, or in effect in its lowest structure, is missing. Reactions weren't searched for and no barrier was calculated, so a member with no remark on a lower product may be only metastable too. Members can also differ in their cell, as each one's coverage shows, and unlike surfaces in their slab's thickness and in how fully they're ended."], "members": [{"member": "H", "note": "0.8 per nm²; H bonded to the surface's Si at 1.50 Å, with 1 Si–Si bond of the slab opened; the search also met a lower product of a reaction, at -1.21 eV in r²SCAN+rVV10; its class is unchecked against measurements", "r²SCAN+rVV10": -0.95, "rev-vdW-DF2": -1.05, "RPBE-D3": -0.99, "HSE06-D3": -0.87, "ωB97M-V": -0.88}, {"member": "N", "note": "0.8 per nm²; N bonded to the surface's Si at 1.67 Å, with 1 Si–Si bond of the slab opened; the search also met a lower product of a reaction, at -4.41 eV in r²SCAN+rVV10; its class is unchecked against measurements", "r²SCAN+rVV10": -4.01, "rev-vdW-DF2": -4.3, "RPBE-D3": -3.99, "HSE06-D3": -3.9, "ωB97M-V": -3.82}, {"member": "F", "note": "0.8 per nm²; F bonded to the surface's Si at 1.61 Å, with 1 Si–Si bond of the slab opened; its class is unchecked against measurements", "r²SCAN+rVV10": -3.4, "rev-vdW-DF2": -3.57, "RPBE-D3": -3.33, "HSE06-D3": -3.22, "ωB97M-V": -3.26}, {"member": "Cl", "note": "0.8 per nm²; Cl bonded to the surface's Si at 2.09 Å, with 1 Si–Si bond of the slab opened; its class is unchecked against measurements", "r²SCAN+rVV10": -1.75, "rev-vdW-DF2": -1.76, "RPBE-D3": -1.72, "HSE06-D3": -1.72, "ωB97M-V": -1.56}], "agreement": {"margin": 0.05, "all methods": {"on_each_member's_sign": {"agree": 4, "disagree": 0}, "on_each_pair's_order": {"agree": 6, "disagree": 0}}, "rev-vdW-DF2 against r²SCAN+rVV10": {"on_each_member's_sign": {"agree": 4, "disagree": 0}, "on_each_pair's_order": {"agree": 6, "disagree": 0}, "mean_difference": -0.143, "mean_absolute_difference_as_percent_of_the_mean_size": 5.6, "mean_absolute_difference_in_changes_between_members_as_percent_of_their_mean_size": 8.4}, "RPBE-D3 against r²SCAN+rVV10": {"on_each_member's_sign": {"agree": 4, "disagree": 0}, "on_each_pair's_order": {"agree": 6, "disagree": 0}, "mean_difference": 0.02, "mean_absolute_difference_as_percent_of_the_mean_size": 1.6, "mean_absolute_difference_in_changes_between_members_as_percent_of_their_mean_size": 3.1}, "HSE06-D3 against r²SCAN+rVV10": {"on_each_member's_sign": {"agree": 4, "disagree": 0}, "on_each_pair's_order": {"agree": 6, "disagree": 0}, "mean_difference": 0.1, "mean_absolute_difference_as_percent_of_the_mean_size": 4.0, "mean_absolute_difference_in_changes_between_members_as_percent_of_their_mean_size": 4.4}, "ωB97M-V against r²SCAN+rVV10": {"on_each_member's_sign": {"agree": 4, "disagree": 0}, "on_each_pair's_order": {"agree": 6, "disagree": 0}, "mean_difference": 0.147, "mean_absolute_difference_as_percent_of_the_mean_size": 5.8, "mean_absolute_difference_in_changes_between_members_as_percent_of_their_mean_size": 3.8}}}]}